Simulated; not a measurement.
{"material": "Fm-3m PrN(100) on C2/c Bi₂Se₃O₁₀(100)", "family": "junctions of semiconductors and insulators", "design": {"substrate": "Bi2Se3O10", "film": "PrN", "fit": 1}, "method": "One abrupt interface between two stoichiometric slabs in vacuum, at 0 K, with the film strained to the substrate. Indices are on the axes of each space group's standard setting. Each crystal was relaxed beforehand in r²SCAN+rVV10 in VASP. The learned potential PET-MAD ranked its faces and endings, and with D3 chose the arrangement, and but for magnetic metals and some other magnets set the film's thinning and inner displacements and each slab's far face, which DFT holds as they are. r²SCAN+rVV10 in our DFT code (PAW, 480 eV, dipole correction) relaxed up to 6 Å on each side of the interface, and the same atoms of each slab alone, for up to three pairs of endings. The values are those of the pair with the highest work of separation less the cost of its two cuts, which is the potential's less what the bare slabs gain in DFT. Band edges are those of the unstrained bulk crystals in HSE06, plus any spin–orbit shift, lined up by the atoms' potentials in each slab's middle, and followed to the interface along any field there. The spin–orbit shifts of Bi₂Se₃O₁₀ and PrN are HSE06's own, on that build. They're how far the whole zone's edges move, against the mean potential, when the coupling is turned on.", "check_against_measurements": {"summary": "The valence offsets were compared with published measurements on 103 pairs, whatever face was measured, and the conduction offsets on 40, many of them derived from measured gaps. They were 0.91 and 0.93 eV off (root mean square). Half of the valence offsets were within 0.38 eV, but 19 missed by over 1 eV, and the worst by 3.9 eV. Sorted afterwards, those with a face that is said to be made neutral by a partly filled plane, or with a warning of a field, did no better than predicting no change, and those with a gap of over 6 eV were about 1.2 eV off. The work and the dipole are unchecked. About a fifth of the library was added after this comparison: most of its magnets, ordered alloys and semimetals, every crystal of over 24 atoms, and those with Pr, Nd or a noble gas.", "properties": {"valence offset": {"bar": "missed, with a mean error in a change of 0.92 eV, against a bar of 0.35 and 1.76 for predicting no change", "least_change_taken_as_resolved": "0.95 eV"}, "conduction offset": {"bar": "missed, with a mean error in a change of 0.70 eV, against a bar of 0.35 and 1.42 for predicting no change", "least_change_taken_as_resolved": "0.95 eV"}}}, "known_limit": "Our DFT code often warns that a k-mesh, which is shifted off Γ, lacks the crystal's symmetry. For 107 bulk crystals with that warning, the HSE06 gaps were within 0.1 eV of VASP's. Its effect on the slabs is untested.", "warnings": ["The 4f electrons of Pr are held in the core, as for a trivalent atom, by pslibrary's PAW files with an added f projector that was set by agreement with VASP.", "Only those faces of Bi₂Se₃O₁₀ that have small cells were tried, so it may have one of lower energy.", "In real PrN, 4f levels can lie inside this gap, which may then be narrower, and neither code has them.", "Nothing tests how far the two crystals would react in time, or whether this interface could be grown. Other faces, endings or oxygen contents can give very different values."], "caution": "Some of these results are doubtful; see the notes after them.", "substrate": {"formula": "Bi2Se3O10", "space_group": "C2/c", "lattice_lengths_A": [15.754, 7.417, 8.029], "face": "(100)", "cells_in_the_ending": 1, "outer_planes_before_relaxing": "O, SeO at 1.2 Å, O at 1.6 Å, O at 2.7 Å (the cut goes through a plane of Se₂O₄, and leaves it partly filled, with SeO₂)", "on_the_relaxed_bare_face": "each element's outermost atom lies at a depth of 0.0 Å for O, 0.7 Å for Se and 3.1 Å for Bi", "hse06_gap_eV": 4.45, "r2scan_rvv10_gap_without_spin_orbit_coupling_eV": 3.95, "spin_orbit_coupling_included": true, "bare_ionisation_energy_eV": 9.11, "bare_electron_affinity_eV": 4.66}, "film": {"formula": "PrN", "space_group": "Fm-3m", "lattice_lengths_A": [5.202, 5.202, 5.202], "face": "(100)", "cells_in_the_ending": 1, "outer_planes_before_relaxing": "PrN, PrN at 2.6 Å", "on_the_relaxed_bare_face": "each element's outermost atom lies at a depth of 0.0 Å for Pr and 0.1 Å for N", "note": "The lattice lengths are the unstrained crystal's, and the bare levels the strained film's.", "hse06_gap_eV": 0.43, "r2scan_rvv10_gap_without_spin_orbit_coupling_eV": 0.06, "spin_orbit_coupling_included": true, "bare_ionisation_energy_eV": 3.23, "bare_electron_affinity_eV": 2.79}, "fit": "9 cells of PrN(100) on 2 of Bi₂Se₃O₁₀(100), with [01-1] along [011], in 119.1 Å² and 342 atoms; the film is strained by +2.9% and −5.0% in the plane and +1.1% along its normal", "values": {"valence_offset_eV": 3.67, "conduction_offset_eV": -0.34, "work_of_separation_J_per_m2": 0.88, "shortest_distance_across_A": 1.72, "interface_dipole_eV": -2.2, "alignment": "straddling (type I), with the lower conduction edge in PrN and the higher valence edge in PrN"}, "standard_errors": {}, "definitions": {"valence_offset_eV": "The film's valence edge less the substrate's.", "conduction_offset_eV": "The film's conduction edge less the substrate's.", "work_of_separation_J_per_m2": "The energy to part the interface into two relaxed slabs, with the film still strained.", "shortest_distance_across_A": "The shortest distance between an atom of the substrate and one of the film.", "interface_dipole_eV": "How far joining raises the film's levels against the substrate's, from where a common vacuum level puts them."}, "search": ["the learned potential PET-MAD, with D3's dispersion, relaxed 32 placings, and has a work of separation of 1.10 J/m² for this one", "Bi₂Se₃O₁₀ ends, before relaxing and in one cell of its face, in O, SeO at 1.2 Å, O at 1.6 Å, O at 2.7 Å (the cut goes through a plane of Se₂O₄, and leaves it partly filled, with SeO₂)", "PrN ends, before relaxing and in one cell of its face, in PrN, PrN at 2.6 Å", "the potential has no spin, and was given La in place of Pr"], "other_endings": [], "bonding": "shortest distance across 1.72 Å (N–Se, the film's atom first); contacts within 1.17 times their covalent radii and 0.7 Å of both atoms' shortest: N–Se 0.8 per nm² at 1.72 Å, Pr–O 4.2 per nm² at 2.49–2.92 Å", "structure": {"cell_A": [[7.417, 8.029, 0.0], [-7.417, 8.029, 0.0], [0.0, 0.0, 60.48]], "symbols": "O O Se O O Se Se O O Bi Bi O O O O O O O O Bi Bi O O Se Se O O O O Se Se O O O O Se Se O O Bi Bi O O O O O O O O Bi Bi O O Se Se O O O O Se Se O O O O Se Se O O Bi Bi O O O O O O O O Bi Bi O O Se Se O O Se O O O O Se O O Se Se O O Bi Bi O O O O O O O O Bi Bi O O Se Se O O O O Se Se O O O O Se Se O O Bi Bi O O O O O O O O Bi Bi O O Se Se O O O O Se Se O O O O Se Se O O Bi Bi O O O O O O O O Bi Bi O O Se Se O O Se O O Pr N Pr N Pr N Pr N Pr N Pr N Pr N Pr N Pr N Pr N Pr N Pr N Pr N Pr N Pr N Pr N Pr N Pr N Pr N Pr N Pr N Pr N Pr N Pr N Pr N Pr N Pr N Pr N Pr N Pr N Pr N Pr N Pr N Pr N Pr N Pr N Pr N Pr N Pr N Pr N Pr N Pr N Pr N Pr N Pr N Pr N Pr N Pr N Pr N Pr N Pr N Pr N Pr N Pr N Pr N Pr N Pr N Pr N Pr N Pr N Pr N Pr N Pr N Pr N Pr N Pr N Pr N Pr N Pr N Pr N Pr N Pr N Pr N Pr N Pr N Pr N Pr N Pr N Pr N Pr N Pr N", "substrate_atoms": 180, "positions_from_the_learned_potential_A": [[2.73, 4.58, 7.14], [4.83, 6.29, 7.66], [4.05, 4.92, 8.0], [-2.36, 11.62, 8.21], [3.58, 4.99, 9.67], [0.42, 3.93, 9.55], [6.62, 7.86, 9.59], [0.79, 5.57, 9.81], [-1.36, 9.43, 9.43], [2.53, 6.81, 10.49], [-2.77, 10.93, 10.39], [1.56, 3.02, 10.43], [5.45, 7.11, 10.6], [0.48, 8.06, 10.8], [-0.86, 11.91, 10.76], [-4.54, 8.81, 12.06], [-2.9, 12.78, 12.24], [2.05, 5.73, 12.28], [-2.02, 9.66, 12.31], [0.95, 1.98, 12.38], [-1.13, 14.13, 12.44], [2.7, 3.25, 13.06], [4.59, 7.27, 13.25], [3.15, 4.85, 13.3], [-3.21, 8.94, 13.25], [0.09, 3.87, 13.72], [-0.09, 15.91, 13.72], [-5.69, 9.34, 14.83], [-1.73, 13.36, 14.83], [0.84, 7.97, 15.09], [-0.84, 11.99, 15.09], [-1.73, 10.62, 15.35], [1.73, 6.6, 15.35], [-0.09, 8.06, 16.46], [0.09, 4.04, 16.46], [4.26, 6.97, 16.88], [-4.26, 10.99, 16.88], [-2.77, 8.63, 16.93], [2.77, 4.62, 16.93], [-1.08, 9.87, 17.74], [1.08, 5.86, 17.74], [5.46, 6.21, 17.84], [1.96, 2.2, 17.84], [-2.98, 11.06, 18.09], [2.98, 7.05, 18.09], [-0.73, 11.94, 19.35], [0.73, 7.92, 19.35], [-1.75, 8.76, 19.61], [1.75, 4.74, 19.61], [-2.63, 13.13, 19.7], [-4.79, 9.11, 19.7], [-0.94, 14.37, 20.51], [0.94, 2.32, 20.51], [6.86, 8.0, 20.57], [0.55, 3.98, 20.57], [3.8, 6.91, 20.98], [-3.8, 10.93, 20.98], [-1.98, 12.38, 22.1], [-5.43, 8.37, 22.1], [-2.87, 11.01, 22.36], [2.87, 7.0, 22.36], [1.98, 5.63, 22.61], [-1.98, 9.64, 22.61], [-3.8, 11.1, 23.73], [3.8, 7.08, 23.73], [0.57, 2.09, 24.09], [-0.48, 14.09, 24.11], [0.96, 3.71, 24.36], [6.53, 7.7, 24.19], [2.74, 4.93, 24.9], [-2.59, 8.88, 24.89], [-5.73, 9.27, 25.13], [-1.68, 13.28, 25.06], [0.78, 6.12, 25.33], [-0.74, 10.15, 25.23], [3.23, 6.87, 26.69], [-2.79, 10.98, 26.64], [2.22, 3.92, 26.93], [5.67, 7.87, 26.85], [-6.25, 8.22, 26.91], [-0.89, 12.06, 26.7], [-4.58, 9.45, 27.79], [-2.2, 13.51, 27.97], [-4.08, 11.09, 27.85], [4.56, 7.05, 27.84], [0.02, 2.17, 27.67], [-1.64, 9.83, 29.99], [-0.12, 9.41, 29.5], [0.27, 7.8, 29.58], [1.28, 3.24, 29.79], [2.73, 12.61, 7.14], [-2.59, 6.29, 7.66], [-3.37, 4.92, 8.0], [-2.36, 3.59, 8.21], [-3.83, 4.99, 9.67], [0.42, 11.96, 9.55], [-0.8, 7.86, 9.59], [0.79, 13.6, 9.81], [6.05, 9.43, 9.43], [-4.88, 6.81, 10.49], [4.64, 10.93, 10.39], [1.56, 11.05, 10.43], [-1.97, 7.11, 10.6], [-6.94, 8.06, 10.8], [-0.86, 3.88, 10.76], [2.88, 8.81, 12.06], [-2.9, 4.75, 12.24], [2.05, 13.76, 12.28], [5.4, 9.66, 12.31], [0.95, 10.01, 12.38], [-1.13, 6.1, 12.44], [2.7, 11.28, 13.06], [-2.83, 7.27, 13.25], [-4.26, 4.85, 13.3], [4.2, 8.94, 13.25], [0.09, 11.9, 13.72], [-0.09, 7.89, 13.72], [1.73, 9.34, 14.83], [-1.73, 5.33, 14.83], [-6.58, 7.97, 15.09], [-0.84, 3.96, 15.09], [-1.73, 2.59, 15.35], [-5.69, 6.6, 15.35], [7.33, 8.06, 16.46], [0.09, 12.07, 16.46], [-3.15, 6.97, 16.88], [3.15, 10.99, 16.88], [4.65, 8.63, 16.93], [2.77, 12.65, 16.93], [-1.08, 1.84, 17.74], [1.08, 13.89, 17.74], [-1.96, 6.21, 17.84], [1.96, 10.23, 17.84], [4.43, 11.06, 18.09], [-4.43, 7.05, 18.09], [-0.73, 3.91, 19.35], [-6.69, 7.92, 19.35], [5.66, 8.76, 19.61], [1.75, 12.77, 19.61], [-2.63, 5.1, 19.7], [2.63, 9.11, 19.7], [-0.94, 6.34, 20.51], [0.94, 10.35, 20.51], [-0.55, 8.0, 20.57], [0.55, 12.01, 20.57], [-3.62, 6.91, 20.98], [3.62, 10.93, 20.98], [-1.98, 4.35, 22.1], [1.98, 8.37, 22.1], [4.54, 11.01, 22.36], [-4.54, 7.0, 22.36], [1.98, 13.66, 22.61], [5.43, 9.64, 22.61], [3.62, 11.1, 23.73], [-3.62, 7.08, 23.73], [0.6, 10.1, 24.09], [-0.47, 6.07, 24.05], [0.95, 11.73, 24.37], [-0.86, 7.71, 24.14], [2.72, 12.98, 24.92], [4.81, 8.9, 24.89], [1.75, 9.28, 25.08], [-1.73, 5.3, 24.95], [0.78, 14.17, 25.37], [-0.81, 2.19, 25.17], [-4.33, 6.95, 26.68], [4.52, 11.03, 26.59], [2.08, 11.89, 26.95], [-1.82, 7.76, 26.81], [1.24, 8.1, 26.83], [-1.03, 4.16, 26.68], [2.84, 9.41, 27.75], [-2.5, 5.45, 27.9], [3.26, 11.06, 27.83], [-2.99, 7.06, 27.82], [-0.06, 9.83, 27.87], [-1.45, 3.16, 29.61], [-0.04, 2.37, 29.34], [-0.0, 0.81, 29.87], [1.04, 10.35, 30.23], [-2.65, 8.74, 53.34], [-0.18, 8.99, 53.22], [-0.18, 8.75, 50.73], [-2.65, 8.86, 50.82], [2.3, 8.8, 48.09], [-0.18, 8.8, 48.09], [-0.18, 8.8, 45.46], [-0.18, 11.48, 45.46], [-2.65, 8.8, 42.83], [-0.18, 8.8, 42.83], [-0.18, 8.8, 40.2], [-0.18, 6.13, 40.2], [-2.65, 8.8, 37.57], [-0.18, 8.8, 37.57], [-0.18, 8.75, 34.94], [-2.66, 8.87, 34.93], [-2.64, 8.79, 32.19], [-0.19, 8.92, 32.58], [-0.18, 11.42, 53.34], [2.3, 11.66, 53.22], [2.29, 11.42, 50.73], [-0.17, 11.54, 50.82], [-2.65, 3.45, 48.09], [2.3, 11.48, 48.09], [2.3, 11.48, 45.46], [-5.12, 6.13, 45.46], [-0.18, 11.48, 42.83], [2.3, 11.48, 42.83], [2.3, 11.48, 40.2], [2.3, 8.8, 40.2], [-0.18, 11.48, 37.57], [2.3, 11.48, 37.57], [2.32, 11.42, 34.9], [-0.18, 11.55, 34.91], [-0.18, 11.44, 32.28], [2.38, 11.72, 32.49], [-5.12, 6.07, 53.34], [-2.65, 6.31, 53.22], [-2.65, 6.07, 50.73], [-5.12, 6.19, 50.82], [-0.18, 6.13, 48.09], [-2.65, 6.13, 48.09], [-2.65, 6.13, 45.46], [-2.65, 8.8, 45.46], [-5.12, 6.13, 42.83], [-2.65, 6.13, 42.83], [-2.65, 6.13, 40.2], [-2.65, 3.45, 40.2], [-5.12, 6.13, 37.57], [-2.65, 6.13, 37.57], [-2.61, 6.07, 34.86], [-5.11, 6.18, 34.87], [-5.09, 6.06, 32.31], [-2.61, 6.35, 32.38], [-0.18, 6.07, 53.34], [2.3, 6.31, 53.22], [2.29, 6.07, 50.73], [-0.17, 6.19, 50.82], [4.77, 6.13, 48.09], [2.3, 6.13, 48.09], [2.3, 6.13, 45.46], [2.3, 8.8, 45.46], [-0.18, 6.13, 42.83], [2.3, 6.13, 42.83], [2.3, 6.13, 40.2], [2.3, 3.45, 40.2], [-0.18, 6.13, 37.57], [2.3, 6.13, 37.57], [2.26, 6.08, 34.88], [-0.18, 6.19, 35.02], [-0.16, 6.15, 32.04], [2.27, 6.35, 32.43], [2.3, 8.74, 53.34], [4.77, 8.99, 53.22], [4.77, 8.75, 50.73], [2.3, 8.86, 50.82], [-0.18, 0.78, 48.09], [4.77, 8.8, 48.09], [4.77, 8.8, 45.46], [-2.65, 3.45, 45.46], [2.3, 8.8, 42.83], [4.77, 8.8, 42.83], [4.77, 8.8, 40.2], [4.77, 6.13, 40.2], [2.3, 8.8, 37.57], [4.77, 8.8, 37.57], [4.75, 8.77, 34.91], [2.3, 8.86, 34.89], [2.26, 8.8, 32.2], [4.75, 9.01, 32.47], [-2.65, 3.39, 53.34], [-0.18, 3.63, 53.22], [-0.18, 3.4, 50.73], [-2.65, 3.51, 50.82], [2.3, 3.45, 48.09], [-0.18, 3.45, 48.09], [-0.18, 3.45, 45.46], [-0.18, 6.13, 45.46], [-2.65, 3.45, 42.83], [-0.18, 3.45, 42.83], [-0.18, 3.45, 40.2], [-0.18, 0.78, 40.2], [-2.65, 3.45, 37.57], [-0.18, 3.45, 37.57], [-0.19, 3.42, 34.92], [-2.64, 3.51, 35.0], [-2.57, 3.38, 32.1], [-0.2, 3.77, 32.55], [2.3, 3.39, 53.34], [-2.65, 11.66, 53.22], [-2.65, 11.42, 50.73], [2.3, 3.51, 50.82], [-0.18, 11.48, 48.09], [-2.65, 11.48, 48.09], [-2.65, 11.48, 45.46], [4.77, 6.13, 45.46], [2.3, 3.45, 42.83], [-2.65, 11.48, 42.83], [-2.65, 11.48, 40.2], [-2.65, 8.8, 40.2], [2.3, 3.45, 37.57], [-2.65, 11.48, 37.57], [-2.67, 11.42, 34.91], [2.29, 3.51, 34.96], [2.22, 3.37, 32.21], [-2.7, 11.7, 32.47], [4.77, 6.07, 53.34], [-0.18, 14.34, 53.22], [-0.18, 14.1, 50.73], [4.77, 6.19, 50.82], [-5.12, 6.13, 48.09], [-0.18, 14.16, 48.09], [-0.18, 14.16, 45.46], [-0.18, 0.78, 45.46], [4.77, 6.13, 42.83], [-0.18, 14.16, 42.83], [-0.18, 14.16, 40.2], [-0.18, 11.48, 40.2], [4.77, 6.13, 37.57], [-0.18, 14.16, 37.57], [-0.18, 14.08, 34.94], [4.76, 6.19, 34.89], [4.72, 6.05, 32.27], [-0.18, 14.21, 32.47], [-0.18, 0.72, 53.34], [-5.12, 8.99, 53.22], [-5.12, 8.75, 50.73], [-0.17, 0.83, 50.82], [-2.65, 8.8, 48.09], [-5.12, 8.8, 48.09], [-5.12, 8.8, 45.46], [2.3, 3.45, 45.46], [-0.18, 0.78, 42.83], [-5.12, 8.8, 42.83], [-5.12, 8.8, 40.2], [-5.12, 6.13, 40.2], [-0.18, 0.78, 37.57], [-5.12, 8.8, 37.57], [-5.11, 8.76, 34.93], [-0.18, 0.79, 34.95], [-0.19, 0.59, 32.35], [-5.12, 8.99, 32.51]], "relaxed_positions_A": [[2.73, 4.58, 7.14], [4.83, 6.29, 7.66], [4.05, 4.92, 8.0], [-2.36, 11.62, 8.21], [3.58, 4.99, 9.67], [0.42, 3.93, 9.55], [6.62, 7.86, 9.59], [0.79, 5.57, 9.81], [-1.36, 9.43, 9.43], [2.53, 6.81, 10.49], [-2.77, 10.93, 10.39], [1.56, 3.02, 10.43], [5.45, 7.11, 10.6], [0.48, 8.06, 10.8], [-0.86, 11.91, 10.76], [-4.54, 8.81, 12.06], [-2.9, 12.78, 12.24], [2.05, 5.73, 12.28], [-2.02, 9.66, 12.31], [0.95, 1.98, 12.38], [-1.13, 14.13, 12.44], [2.7, 3.25, 13.06], [4.59, 7.27, 13.25], [3.15, 4.85, 13.3], [-3.21, 8.94, 13.25], [0.09, 3.87, 13.72], [-0.09, 15.91, 13.72], [-5.69, 9.34, 14.83], [-1.73, 13.36, 14.83], [0.84, 7.97, 15.09], [-0.84, 11.99, 15.09], [-1.73, 10.62, 15.35], [1.73, 6.6, 15.35], [-0.09, 8.06, 16.46], [0.09, 4.04, 16.46], [4.26, 6.97, 16.88], [-4.26, 10.99, 16.88], [-2.77, 8.63, 16.93], [2.77, 4.62, 16.93], [-1.08, 9.87, 17.74], [1.08, 5.86, 17.74], [5.46, 6.21, 17.84], [1.96, 2.2, 17.84], [-2.98, 11.06, 18.09], [2.98, 7.05, 18.09], [-0.73, 11.94, 19.35], [0.73, 7.92, 19.35], [-1.75, 8.76, 19.61], [1.75, 4.74, 19.61], [-2.63, 13.13, 19.7], [-4.79, 9.11, 19.7], [-0.94, 14.37, 20.51], [0.94, 2.32, 20.51], [6.86, 8.0, 20.57], [0.55, 3.98, 20.57], [3.8, 6.91, 20.98], [-3.8, 10.93, 20.98], [-1.98, 12.38, 22.1], [-5.43, 8.37, 22.1], [-2.87, 11.01, 22.36], [2.87, 7.0, 22.36], [1.98, 5.63, 22.61], [-1.98, 9.64, 22.61], [-3.8, 11.1, 23.73], [3.8, 7.08, 23.73], [0.51, 2.14, 24.17], [-0.48, 14.14, 24.18], [0.97, 3.72, 24.5], [6.51, 7.76, 24.23], [2.8, 5.04, 25.11], [-2.57, 8.91, 24.96], [-5.82, 9.25, 25.17], [-1.66, 13.37, 25.07], [0.79, 6.15, 25.4], [-0.83, 10.29, 25.01], [3.47, 6.86, 26.58], [-2.75, 10.98, 26.6], [2.35, 4.0, 27.06], [5.79, 7.91, 26.97], [-6.27, 8.23, 26.98], [-0.65, 11.82, 26.77], [-4.5, 9.45, 27.71], [-2.11, 13.48, 28.04], [-3.94, 11.05, 27.88], [4.63, 6.96, 27.87], [0.16, 2.22, 27.67], [-1.78, 9.17, 29.95], [-0.2, 9.04, 30.44], [0.53, 7.77, 29.56], [1.45, 3.26, 29.76], [2.73, 12.61, 7.14], [-2.59, 6.29, 7.66], [-3.37, 4.92, 8.0], [-2.36, 3.59, 8.21], [-3.83, 4.99, 9.67], [0.42, 11.96, 9.55], [-0.8, 7.86, 9.59], [0.79, 13.6, 9.81], [6.05, 9.43, 9.43], [-4.88, 6.81, 10.49], [4.64, 10.93, 10.39], [1.56, 11.05, 10.43], [-1.97, 7.11, 10.6], [-6.94, 8.06, 10.8], [-0.86, 3.88, 10.76], [2.88, 8.81, 12.06], [-2.9, 4.75, 12.24], [2.05, 13.76, 12.28], [5.4, 9.66, 12.31], [0.95, 10.01, 12.38], [-1.13, 6.1, 12.44], [2.7, 11.28, 13.06], [-2.83, 7.27, 13.25], [-4.26, 4.85, 13.3], [4.2, 8.94, 13.25], [0.09, 11.9, 13.72], [-0.09, 7.89, 13.72], [1.73, 9.34, 14.83], [-1.73, 5.33, 14.83], [-6.58, 7.97, 15.09], [-0.84, 3.96, 15.09], [-1.73, 2.59, 15.35], [-5.69, 6.6, 15.35], [7.33, 8.06, 16.46], [0.09, 12.07, 16.46], [-3.15, 6.97, 16.88], [3.15, 10.99, 16.88], [4.65, 8.63, 16.93], [2.77, 12.65, 16.93], [-1.08, 1.84, 17.74], [1.08, 13.89, 17.74], [-1.96, 6.21, 17.84], [1.96, 10.23, 17.84], [4.43, 11.06, 18.09], [-4.43, 7.05, 18.09], [-0.73, 3.91, 19.35], [-6.69, 7.92, 19.35], [5.66, 8.76, 19.61], [1.75, 12.77, 19.61], [-2.63, 5.1, 19.7], [2.63, 9.11, 19.7], [-0.94, 6.34, 20.51], [0.94, 10.35, 20.51], [-0.55, 8.0, 20.57], [0.55, 12.01, 20.57], [-3.62, 6.91, 20.98], [3.62, 10.93, 20.98], [-1.98, 4.35, 22.1], [1.98, 8.37, 22.1], [4.54, 11.01, 22.36], [-4.54, 7.0, 22.36], [1.98, 13.66, 22.61], [5.43, 9.64, 22.61], [3.62, 11.1, 23.73], [-3.62, 7.08, 23.73], [0.69, 10.15, 24.11], [-0.42, 6.09, 24.13], [0.98, 11.8, 24.52], [-0.87, 7.73, 24.15], [2.75, 13.04, 25.05], [4.79, 8.8, 25.12], [1.65, 9.29, 25.18], [-1.71, 5.32, 25.0], [0.86, 14.27, 25.39], [-0.89, 2.25, 25.21], [-4.27, 6.96, 26.68], [4.54, 11.07, 26.68], [2.16, 12.02, 27.08], [-1.77, 7.77, 26.82], [0.96, 8.38, 27.28], [-0.99, 4.17, 26.76], [2.86, 9.49, 27.82], [-2.46, 5.49, 27.95], [3.31, 11.11, 27.95], [-2.96, 7.1, 27.85], [-0.14, 10.01, 27.68], [-1.31, 3.29, 29.52], [0.09, 2.44, 29.34], [0.06, 0.88, 29.86], [0.74, 10.39, 30.22], [-2.57, 8.69, 53.26], [-0.1, 8.94, 53.14], [-0.11, 8.7, 50.65], [-2.57, 8.81, 50.74], [2.37, 8.76, 48.01], [-0.1, 8.76, 48.01], [-0.1, 8.76, 45.38], [-0.1, 11.43, 45.38], [-2.58, 8.76, 42.75], [-0.1, 8.76, 42.75], [-0.1, 8.76, 40.12], [-0.1, 6.08, 40.12], [-2.58, 8.76, 37.5], [-0.1, 8.76, 37.5], [-0.11, 8.7, 34.9], [-2.55, 8.86, 34.81], [-2.74, 8.69, 32.28], [-0.14, 8.74, 32.13], [-0.1, 11.37, 53.26], [2.37, 11.61, 53.14], [2.37, 11.37, 50.65], [-0.1, 11.49, 50.74], [-2.58, 3.4, 48.01], [2.37, 11.43, 48.01], [2.37, 11.43, 45.38], [-5.05, 6.08, 45.38], [-0.1, 11.43, 42.75], [2.37, 11.43, 42.75], [2.37, 11.43, 40.12], [2.37, 8.76, 40.12], [-0.1, 11.43, 37.5], [2.37, 11.43, 37.5], [2.39, 11.38, 34.85], [-0.1, 11.5, 34.8], [-0.09, 11.64, 32.27], [2.44, 11.66, 32.46], [-5.05, 6.02, 53.26], [-2.58, 6.26, 53.14], [-2.58, 6.02, 50.65], [-5.05, 6.14, 50.74], [-0.1, 6.08, 48.01], [-2.58, 6.08, 48.01], [-2.58, 6.08, 45.38], [-2.58, 8.76, 45.38], [-5.05, 6.08, 42.75], [-2.58, 6.08, 42.75], [-2.58, 6.08, 40.12], [-2.58, 3.4, 40.12], [-5.05, 6.08, 37.5], [-2.58, 6.08, 37.5], [-2.55, 5.99, 34.85], [-5.04, 6.17, 34.82], [-4.99, 6.01, 32.33], [-2.56, 6.26, 32.41], [-0.1, 6.02, 53.26], [2.37, 6.26, 53.14], [2.37, 6.02, 50.65], [-0.1, 6.14, 50.74], [4.84, 6.08, 48.01], [2.37, 6.08, 48.01], [2.37, 6.08, 45.38], [2.37, 8.76, 45.38], [-0.1, 6.08, 42.75], [2.37, 6.08, 42.75], [2.37, 6.08, 40.12], [2.37, 3.4, 40.12], [-0.1, 6.08, 37.5], [2.37, 6.08, 37.5], [2.35, 6.0, 34.85], [-0.1, 6.23, 34.8], [-0.08, 5.97, 32.21], [2.37, 6.3, 32.42], [2.37, 8.69, 53.26], [4.84, 8.94, 53.14], [4.84, 8.7, 50.65], [2.37, 8.81, 50.74], [-0.1, 0.73, 48.01], [4.84, 8.76, 48.01], [4.84, 8.76, 45.38], [-2.58, 3.4, 45.38], [2.37, 8.76, 42.75], [4.84, 8.76, 42.75], [4.84, 8.76, 40.12], [4.84, 6.08, 40.12], [2.37, 8.76, 37.5], [4.84, 8.76, 37.5], [4.84, 8.71, 34.89], [2.35, 8.86, 34.72], [2.49, 8.74, 32.27], [4.86, 8.94, 32.42], [-2.57, 3.34, 53.26], [-0.1, 3.58, 53.14], [-0.11, 3.35, 50.65], [-2.57, 3.46, 50.74], [2.37, 3.4, 48.01], [-0.1, 3.4, 48.01], [-0.1, 3.4, 45.38], [-0.1, 6.08, 45.38], [-2.58, 3.4, 42.75], [-0.1, 3.4, 42.75], [-0.1, 3.4, 40.12], [-0.1, 0.73, 40.12], [-2.58, 3.4, 37.5], [-0.1, 3.4, 37.5], [-0.1, 3.3, 34.86], [-2.56, 3.47, 34.87], [-2.51, 3.34, 32.19], [-0.1, 3.58, 32.46], [2.37, 3.34, 53.26], [-2.58, 11.61, 53.14], [-2.58, 11.37, 50.65], [2.37, 3.46, 50.74], [-0.1, 11.43, 48.01], [-2.58, 11.43, 48.01], [-2.58, 11.43, 45.38], [4.84, 6.08, 45.38], [2.37, 3.4, 42.75], [-2.58, 11.43, 42.75], [-2.58, 11.43, 40.12], [-2.58, 8.76, 40.12], [2.37, 3.4, 37.5], [-2.58, 11.43, 37.5], [-2.59, 11.37, 34.85], [2.36, 3.48, 34.88], [2.33, 3.31, 32.21], [-2.59, 11.64, 32.43], [4.84, 6.02, 53.26], [-0.1, 14.29, 53.14], [-0.11, 14.05, 50.65], [4.84, 6.14, 50.74], [-5.05, 6.08, 48.01], [-0.1, 14.11, 48.01], [-0.1, 14.11, 45.38], [-0.1, 0.73, 45.38], [4.84, 6.08, 42.75], [-0.1, 14.11, 42.75], [-0.1, 14.11, 40.12], [-0.1, 11.43, 40.12], [4.84, 6.08, 37.5], [-0.1, 14.11, 37.5], [-0.11, 14.05, 34.92], [4.83, 6.18, 34.82], [4.78, 6.0, 32.31], [-0.1, 14.14, 32.44], [-0.1, 0.67, 53.26], [-5.05, 8.94, 53.14], [-5.05, 8.7, 50.65], [-0.1, 0.78, 50.74], [-2.58, 8.76, 48.01], [-5.05, 8.76, 48.01], [-5.05, 8.76, 45.38], [2.37, 3.4, 45.38], [-0.1, 0.73, 42.75], [-5.05, 8.76, 42.75], [-5.05, 8.76, 40.12], [-5.05, 6.08, 40.12], [-0.1, 0.73, 37.5], [-5.05, 8.76, 37.5], [-5.06, 8.7, 34.91], [-0.11, 0.76, 34.87], [-0.11, 0.54, 32.31], [-5.09, 8.92, 32.47]], "largest_force_eV_per_A": 0.058}, "notes_on_the_results": {"warnings": ["Bi₂Se₃O₁₀'s bare levels, and so the dipole, are those of its partly filled plane, and may be far from a real surface's. So may the line-up, where the crystals hardly bond.", "The joined cell has rearranged, moving an atom of O in Bi₂Se₃O₁₀ by 2.4 Å, and another search could end elsewhere.", "Alone, the slab of Bi₂Se₃O₁₀ has rearranged, moving an atom of O by 1.4 Å, much as in the joined cell. Its bare levels are that slab's, and the work is measured against it.", "The comparison with measurements had no search of the whole zone, and took every spin–orbit shift from r²SCAN, so it doesn't test how the edges of Bi₂Se₃O₁₀ and PrN are found here."]}, "run_times": ["structure search with the learned potential PET-MAD and D3 (342 atoms): 2,331 s on 16 vCPUs (AMD EPYC).", "r²SCAN+rVV10 potentials and edges of a bulk crystal in our DFT code, 2 runs (2 to 30 atoms): 4 to 12 s each on 16 vCPUs (AMD EPYC).", "HSE06 band edges of a bulk crystal in our DFT code (30 atoms): 10 s on 60 vCPUs (AMD EPYC).", "HSE06 band edges of a bulk crystal in our DFT code (2 atoms): 28 s on 16 vCPUs (AMD EPYC).", "r²SCAN+rVV10 relaxation of a slab in our DFT code, 4 runs (162 to 342 atoms): 485 to 3,792 s each on 16 vCPUs (AMD EPYC, Intel Xeon).", "r²SCAN+rVV10 single point of a slab in our DFT code, 3 runs (162 to 342 atoms): 109 to 1,166 s each on 16 vCPUs (AMD EPYC).", "HSE06 band edges of Bi₂Se₃O₁₀, at listed points and over the zone, in our DFT code (30 atoms): 31 s on 16 vCPUs (Intel Xeon).", "HSE06 band edges of Bi₂Se₃O₁₀ over the zone, without and with spin–orbit coupling, each started from r²SCAN, in our DFT code (30 atoms): 659 s on 16 vCPUs (Intel Xeon).", "HSE06 band edges of PrN, at listed points and over the zone, in our DFT code (2 atoms): 6 s on 16 vCPUs (AMD EPYC).", "HSE06 band edges of PrN over the zone, without and with spin–orbit coupling, each started from r²SCAN, in our DFT code (2 atoms): 62 s on 16 vCPUs (Intel Xeon)."]}